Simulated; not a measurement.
{"property": "segregation of a dopant, solute or vacancy to a planar fault", "host": "Ti", "host_structure": "hcp", "fault": "top of the slip by 1/3[-1 2 -1 0] on (1 0 -1 0)", "guest": "Ir on a site of Ti", "series": ["Guests on sites of Ti at the top of the slip by 1/3[-1 2 -1 0] on (1 0 -1 0) in hcp Ti"], "definition": "A segregation energy is that of the cell with the guest at a site, less that with it at the reference, 11.1 Å from the fault's middle. A negative one means that the fault binds the guest. The crystal has slipped by 0.35 of the vector, where its energy is highest, so a negative one lowers the barrier to slip.", "method": "r²SCAN, with plane waves and PAW, in a fixed periodic cell of 144 sites, in which the faults lie 23 Å apart and the guest 11.0 Å from its images. The learned potential PET-MAD, which knows no charge, relaxed 15 starts, with the guest or its neighbours pushed off each site. r²SCAN relaxed every atom, from each ideal site, keeping each start's symmetry, with each atomic plane's centre held sideways. The plane waves faded out smoothly about a cutoff of 570 eV, with Gaussian smearing of 0.2 eV, and energies are taken to zero width. It was relaxed on 3×3×1 k-points, and its energy is on 6×6×2. The DFT code's search for lower electronic states ran on each final structure, on the coarser mesh, and included magnetic ones. PBEsol and RPBE repeated the main sites as single points on r²SCAN's structures, at 330 and 330 eV. The structures were scaled by 0.989 for PBEsol and 1.011 for RPBE, which brings the pure host to that functional's own volume. There is no spin–orbit coupling, and no vibration or temperature. Neighbours are listed out to 3.51 Å, or to 1.22 times the nearest one's distance if that is more. As the guest left the centre of a far site, it was also pushed that way at each site where it had stayed at the centre, and the opposite way to its move at every site, and relaxed again.", "known_errors": "These segregation energies haven't been checked against measurements. Wider or longer cells, or denser k-meshes, moved the energies of ten substitutional solutes in nonmagnetic elemental metals by 0.005 eV (5%) on average, and at most by 0.02. Larger cells weren't tried in compounds. A search with three times the starts and no symmetry changed one of 13 cases drawn at random, none of them an interstitial, by over 0.01 eV. That was Ni in TiN, by 0.06, which can leave its site in several directions. A metal's expansion is an estimate, corrected by the finer mesh's stress and a guessed stiffness, and can differ by 0.05 Å from its relaxed structure's.", "doubts": ["Some of these results are doubtful; see the notes after them."], "segregation_energy_on_the_site_nearest_the_fault's_middle_eV": {"PBEsol": -0.309, "RPBE": -0.245}, "lowest_site_near_the_fault": {"height_ang": -1.85, "segregation_energy_eV": {"PBEsol": -0.476, "RPBE": -0.477}}, "sites": [{"height_ang": -0.81, "segregation_energy_eV": {"PBEsol": -0.309, "RPBE": -0.245}, "r2SCAN": {"without_the_guest": {"neighbours_ang": "1 Ti at 2.703, 6 Ti at 2.935, 2 Ti at 2.994, 2 Ti at 3.014, 2 Ti at 3.416", "moment_muB": -0.44}, "neighbours_ang": "1 Ti at 2.468, 1 Ti at 2.776, 2 Ti at 2.834, 2 Ti at 2.925, 2 Ti at 2.934, 1 Ti at 2.984, 1 Ti at 2.995, 1 Ti at 3.108, 1 Ti at 3.479, 2 Ti at 3.503", "move_off_the_site_ang": 0.17, "moment_muB": 0.02}}, {"height_ang": -1.85, "segregation_energy_eV": {"PBEsol": -0.476, "RPBE": -0.477}, "r2SCAN": {"without_the_guest": {"neighbours_ang": "1 Ti at 2.703, 2 Ti at 2.801, 2 Ti at 2.898, 6 Ti at 2.935", "moment_muB": 0.41}, "neighbours_ang": "1 Ti at 2.507, 1 Ti at 2.614, 1 Ti at 2.726, 2 Ti at 2.743, 2 Ti at 2.757, 1 Ti at 3.037, 2 Ti at 3.135, 1 Ti at 3.299, 1 Ti at 3.401", "move_off_the_site_ang": 0.42, "moment_muB": 0.02}}, {"height_ang": -3.42, "r2SCAN": {"without_the_guest": {"neighbours_ang": "2 Ti at 2.801, 4 Ti at 2.898, 2 Ti at 2.936, 2 Ti at 2.957, 2 Ti at 2.994", "moment_muB": 0.0}, "neighbours_ang": "1 Ti at 2.497, 1 Ti at 2.517, 2 Ti at 2.777, 2 Ti at 2.787, 2 Ti at 2.811, 1 Ti at 2.963, 1 Ti at 2.989", "move_off_the_site_ang": 0.65, "moment_muB": -0.0}}, {"height_ang": -9.42, "r2SCAN": {"without_the_guest": {"neighbours_ang": "2 Ti at 2.866, 4 Ti at 2.879, 6 Ti at 2.936", "moment_muB": -0.01}, "neighbours_ang": "1 Ti at 2.577, 1 Ti at 2.583, 4 Ti at 2.754, 1 Ti at 2.987, 1 Ti at 3.000, 2 Ti at 3.026, 2 Ti at 3.255", "move_off_the_site_ang": 0.45, "moment_muB": -0.0}}, {"height_ang": 11.1, "role": "the reference", "stands_at_eV": 0.0, "r2SCAN": {"without_the_guest": {"neighbours_ang": "2 Ti at 2.866, 4 Ti at 2.876, 4 Ti at 2.936, 2 Ti at 2.943", "moment_muB": -0.0}, "neighbours_ang": "2 Ti at 2.558, 4 Ti at 2.756, 2 Ti at 2.991, 2 Ti at 3.027, 2 Ti at 3.327", "move_off_the_site_ang": 0.5, "moment_muB": -0.0}}], "clean_fault_r2SCAN": {"energy_mJ_per_m2": 294, "expansion_along_the_normal_ang": 0.18, "volume_for_each_site_ang3": 17.45}, "perfect_crystal_r2SCAN": {"space_group": "P6_3/mmc (194)", "unstrained_cell_to_which_the_indices_refer": {"a_ang": 2.936, "b_ang": 2.936, "c_ang": 4.639, "alpha": 90.0, "beta": 90.0, "gamma": 120.0}, "bulk_modulus_at_fixed_shape_and_sites_GPa": 117}, "structures_r2SCAN": {"about": "The atoms are those nearest the guest, in Å from it, with z along the fault's normal.", "cell_ang": [[5.872, -9.278, 0.0], [5.872, 9.278, 0.0], [0.44, 0.0, 23.067]], "at_a_height_of_-0.81_ang": ["Ir 0.000 0.000 0.000", "Ti 0.652 0.000 2.380", "Ti -2.776 0.000 -0.036", "Ti -0.925 2.282 1.404", "Ti -0.925 -2.282 1.404", "Ti 1.487 2.266 -1.102", "Ti 1.487 -2.266 -1.102", "Ti -1.282 2.344 -1.213", "Ti -1.282 -2.344 -1.213", "Ti 2.984 0.000 0.017", "Ti -1.298 0.000 -2.699", "Ti 1.523 0.000 -2.710", "Ti -2.352 0.000 2.564", "Ti 2.083 2.331 1.581", "Ti 2.083 -2.331 1.581", "Ti 0.117 2.340 -3.693", "Ti 0.117 -2.340 -3.693", "Ti 3.538 0.000 2.608", "Ti 0.141 4.654 -0.143", "Ti 0.141 -4.654 -0.143", "Ti 0.545 2.290 4.083", "Ti 0.545 -2.290 4.083", "Ti -3.855 -2.321 1.502", "Ti -3.855 2.321 1.502", "Ti -4.217 -2.311 -1.147", "Ti -4.217 2.311 -1.147", "Ti -4.251 0.000 -2.694", "Ti -0.898 0.000 5.019", "Ti -2.806 -2.316 -3.653", "Ti -2.806 2.316 -3.653"], "at_the_reference": ["Ir 0.000 0.000 0.000", "Ti 1.475 0.000 2.089", "Ti -1.474 0.000 2.091", "Ti -1.469 -2.309 0.315", "Ti -1.469 2.309 0.315", "Ti 1.472 -2.310 0.315", "Ti 1.472 2.310 0.315", "Ti -2.938 0.000 -0.557", "Ti 2.940 0.000 -0.558", "Ti 0.002 -2.205 -2.074", "Ti 0.002 2.205 -2.074", "Ti -1.507 0.000 -2.964", "Ti 1.511 0.000 -2.965", "Ti 0.002 -2.318 2.910", "Ti 0.002 2.318 2.910", "Ti -2.983 -2.359 -2.193", "Ti -2.983 2.359 -2.193", "Ti 2.986 -2.360 -2.193", "Ti 2.986 2.360 -2.193", "Ti 0.001 0.000 4.583", "Ti 0.002 4.580 -0.521", "Ti 0.002 -4.580 -0.521", "Ti -2.946 -2.325 2.900", "Ti -2.946 2.325 2.900", "Ti 2.949 -2.325 2.899", "Ti 2.949 2.325 2.899", "Ti -4.394 0.000 2.018", "Ti 4.397 0.000 2.017", "Ti -1.457 -4.628 2.035", "Ti -1.457 4.628 2.035"]}, "notes_on_the_results": {"doubts": ["The guest lies 0.5 Å off its site at the reference, and not every direction was tried at each site. ", "r²SCAN gave the host's atoms moments of up to 0.73 μB, though it isn't a magnet, and magnetised the fault even without a guest. It tends to overstate metals' magnetism."]}, "run_times": ["r²SCAN relaxation of the perfect crystal, in the DFT code (2 atoms): 17 s on 8 vCPUs (AMD EPYC).", "r²SCAN single points of the perfect crystal, in the DFT code (18 atoms): 259 s on 8 vCPUs (AMD EPYC).", "r²SCAN relaxations and single points along a slip, in the DFT code, 2 runs (18 atoms): 1,032 to 3,156 s each on 16 vCPUs (AMD EPYC).", "a search of a guest's sites and forms on the learned potential PET-MAD (144 atoms): 45 s on 16 vCPUs (AMD EPYC).", "r²SCAN runs of the wide cell without a guest, in the DFT code, 2 runs (144 atoms): 403 to 595 s each on 16 vCPUs (AMD EPYC, Intel Xeon).", "r²SCAN relaxation and single point of a guest at one site, in the DFT code, 8 runs (144 atoms): 6,841 to 23,008 s each on 32 vCPUs (AMD EPYC, AMD EPYC 9755, Intel Xeon).", "r²SCAN relaxation and single point of a guest at one site, in the DFT code, 3 runs (144 atoms): 496 to 575 s each on one H100.", "PBEsol search for the perfect crystal's volume, in the DFT code (2 atoms): 5 s on 8 vCPUs (AMD EPYC).", "PBEsol single points on r²SCAN's structures, in the DFT code, 3 runs (144 atoms): 1,154 to 1,851 s each on 16 vCPUs (AMD EPYC, AMD EPYC 9755).", "RPBE search for the perfect crystal's volume, in the DFT code (2 atoms): 7 s on 8 vCPUs (AMD EPYC).", "RPBE single points on r²SCAN's structures, in the DFT code, 3 runs (144 atoms): 1,854 to 2,036 s each on 16 vCPUs (AMD EPYC, AMD EPYC 9755, Intel Xeon 6975P-C)."]}